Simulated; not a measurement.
{"series": "Thermal ALD on Al₃Sc(111) with AlCl3 and then H2", "what_changes": "the metal's precursor", "about": "These values are gathered from the members' own records, and the series may have further members that aren't given here. A pair of members is compared in the methods that have both. The methods disagree on it if two put it in opposite orders, each by more than any stated margin, and it's otherwise too close to tell if one is within that margin. Signs are counted likewise. A percentage is null where the mean size is within the margin. Agreement between methods doesn't show that they're right.", "quantities": [{"quantity": "the lowest temperature at which the precursor by itself goes on depositing its metal, or a carbide, nitride, oxide or phosphide of it, in K", "methods_and_checks": ["Our own mean-field simulations of thermal ALD on one face of the film, every 25 °C from 50 to 650 °C, with rate constants from plane-wave DFT: rev-vdW-DF2's structures and vibrations, and each functional's single points. Doses are 10 Pa of the precursor for 2 s and 100 Pa of each co-reactant for 10 s. optB88-vdW is close kin to rev-vdW-DF2, and RPBE has no dispersion, which can give a molecule a false barrier to landing. The model has only the film's own surface and buries free carbon only where a quantity says so, so it can miss the decomposition that ends a real window. It assumes that by-products never return, so that an uphill cycle can run, that a dose of Si or B limits itself, and that just one layer of a compound film can react in a cycle, and mixes freely. It also assumes that H and a co-reactant's own species don't crowd the precursor's, though in DFT's layers they do. Many windows rest on that, so a note gives rev-vdW-DF2's value with shared crowding where it differs. Each cycle has its own list of steps, whose choice can change a carbon-bearing precursor's growth hundreds of times, and decide whether there is any. A full layer can jam, since a step's products need their whole size in it, which can give a false lack of growth. Growth can be very sensitive to those sizes: making one residue 7% smaller cut one cycle's a hundredfold, and giving fragments that differ only in H their own sizes, in place of one, moved some onsets by over 200 K, in several functionals alike. Growth counts as the film's where it's near its composition, the precursor doesn't go on depositing with its residues, and no one foreign solid stays favoured, with over one atom a nm² of its foreign elements on the face, through all the doses (in unlimited growth, the precursor's) of the last cycle, or of most of the last ones where they swing. One usually is after some dose, so a real film may be impure. Growth doesn't count as self-limited where a longer dose of the precursor, or of a co-reactant with Al or Zn, was found to raise the deposit steeply, to several layers. All four functionals put every checked deposition from a halide, a carbonyl or RuO4 too far uphill, by about half of its enthalpy's mean size, so a lack of growth, or etching, may be false even where they agree. This model missed our pass mark against published processes (70% of each outcome right, and temperatures within 50 K, better than guessing their median and 75% in order). So did an earlier version, whose cases guided its changes. It ran at its own doses, on flat faces, and is fitted to no case, but wasn't built blind to any. Growth counted, self-limited or not, at any temperature that the paper tried, unless one foreign solid stayed favoured. The figures are rev-vdW-DF2's. Its new cases are too few for a pass. Of 6 processes that grew the metal, it grew it in 3, but all of those are just old cases with one more dose. In 6 that grew an oxide or a nitride, it grew no metal, but nothing else either. For 7 precursors, its temperatures of decomposition were a mean 219 K from the published ones (42% of the absolute temperature; +162 K with its sign), or 120 K (23%; +40 K) if their carbon can become graphite, against 85 K for guessing their median. Many of the published ones are only upper bounds, and one is disputed. On the old cases, which are no test of the changes, it grew the metal in 19 of the 24 that did (RPBE in 4, and rev-vdW-DF2 in 2 if every adsorbate crowds every other), and wrongly in 3 of the 11 that didn't. It was off by 78 K (16%; +58 K) in 18 lowest reported temperatures of growth, against 47 K for guessing, and by 267 K (50%; +255 K) in 8 of decomposition, or 126 K (24%; +37 K) with graphite, against 86 K. Temperatures outside 50 to 650 °C count as those ends, and without graphite 9 of the 15 precursors didn't decompose below 650 °C. Most of the processes that grew the metal burn the ligands of Ru, Rh or Ir, and none confirms the model's growth from a chloride, or of a silicide or an aluminide. The model also missed our pass mark on published processes for Co, Cu, Ni, Pt, W and four nitrides, with no silicide or aluminide among them. They were listed beforehand, but the model was then changed after runs on closely related cycles, and a few weren't calculated. In rev-vdW-DF2 it grew the metal in 13 of 15 that did (7 if every adsorbate crowds every other, and 4 in RPBE), though two of those were only a Cu precursor's own decomposition. The count stayed at 13 until more of nitrogen's steps were added, which made it 14, but that came after these results had been seen, so the gain is no test. It grew the metal in just 2 of 12 more that had been set aside as poorer tests. It grew a conducting nitride in 2 of 10 that did, and only from 450 °C. Of 28 that gave an oxide, another nitride or nothing, it wrongly grew the conductor in 11 (4 with that crowding), and nothing in 14. With O₂ or O₃ as the only co-reactant, all 12 processes of Co, Cu, Ni and W really gave oxides, but it gave the metal in 7. It was off by a mean 122 K (23% of the absolute temperature; +89 K with its sign) in 11 lowest reported temperatures of growth, most of all on the nitrides, against 79 K for guessing their median. In 11 temperatures of decomposition, many only bounds and none on Cu or Ni, it was off by 264 K (51%; +264 K), or 135 K (26%; +84 K) with graphite, against 66 K. Those figures count as 650 °C the 2 that didn't grow below that, and the 7 that didn't decompose (1 with graphite)."], "members": [{"member": "Sc(Me-amd)3", "note": "No temperature can be given in rev-vdW-DF2, r²SCAN+rVV10, optB88-vdW and RPBE. As the precursor lands, a ligand already lets go of much of its hold on the metal, so its binding includes that, and its first barriers aren't those of the whole molecule. Whether a search finds such a form is partly chance, and can make similar precursors' binding differ by over 2 eV. The precursor's carbon has no sink in the model's main runs, so any that stays shuts the face, and limits the growth by assumption. A lack of deposition by the precursor alone, or a window's upper end, is therefore no sign that it's stable. In the other limit, if its carbon can also become graphite with no barrier, which may be too easy, the precursor alone first goes on depositing at 625 °C in rev-vdW-DF2. Only bare C atoms and chains become graphite, so any other fragments can jam the face, and delay that by over 100 K. Near or below the simulated amounts of N*, DFT's layers rebuild the face or react, so their saturation is unsure, and a real face may go on reacting."}, {"member": "Sc(Me-amd)Cp2", "note": "No temperature can be given in rev-vdW-DF2, r²SCAN+rVV10, optB88-vdW and RPBE. The precursor's carbon has no sink in the model's main runs, so any that stays shuts the face, and limits the growth by assumption. A lack of deposition by the precursor alone, or a window's upper end, is therefore no sign that it's stable. In the other limit, if its carbon can also become graphite with no barrier, which may be too easy, the precursor alone first goes on depositing at 575 °C in rev-vdW-DF2. Only bare C atoms and chains become graphite, so any other fragments can jam the face, and delay that by over 100 K. Near or below the simulated amounts of N*, DFT's layers rebuild the face or react, so their saturation is unsure, and a real face may go on reacting."}, {"member": "Sc(MeCp)3", "note": "No temperature can be given in rev-vdW-DF2, r²SCAN+rVV10 and RPBE. With shared crowding, 673 K. Any metal from the precursor by itself grows at this compound face's rates, though it would soon cover the face, so such growth may be false. As the precursor lands, a ligand already lets go of much of its hold on the metal, so its binding includes that, and its first barriers aren't those of the whole molecule. Whether a search finds such a form is partly chance, and can make similar precursors' binding differ by over 2 eV. The precursor's carbon has no sink in the model's main runs, so any that stays shuts the face, and limits the growth by assumption. A lack of deposition by the precursor alone, or a window's upper end, is therefore no sign that it's stable. In the other limit, if its carbon can also become graphite with no barrier, which may be too easy, the precursor alone first goes on depositing at 375 °C in rev-vdW-DF2. Only bare C atoms and chains become graphite, so any other fragments can jam the face, and delay that by over 100 K.", "optB88-vdW": 698.0}, {"member": "Sc(N(CH3)2)3", "note": "No temperature can be given in rev-vdW-DF2, r²SCAN+rVV10 and optB88-vdW. With shared crowding, 823 K. Any metal from the precursor by itself grows at this compound face's rates, though it would soon cover the face, so such growth may be false. The precursor's carbon has no sink in the model's main runs, so any that stays shuts the face, and limits the growth by assumption. A lack of deposition by the precursor alone, or a window's upper end, is therefore no sign that it's stable. In the other limit, if its carbon can also become graphite with no barrier, which may be too easy, the precursor alone first goes on depositing at 550 °C in rev-vdW-DF2. Only bare C atoms and chains become graphite, so any other fragments can jam the face, and delay that by over 100 K. Near or below the simulated amounts of N*, DFT's layers rebuild the face or react, so their saturation is unsure, and a real face may go on reacting.", "RPBE": 473.0}, {"member": "Sc(acac)3", "note": "No temperature can be given in rev-vdW-DF2, r²SCAN+rVV10, optB88-vdW and RPBE. The precursor's carbon has no sink in the model's main runs, so any that stays shuts the face, and limits the growth by assumption. A lack of deposition by the precursor alone, or a window's upper end, is therefore no sign that it's stable. In the other limit, if its carbon can also become graphite with no barrier, which may be too easy, the precursor alone still stops up to 650 °C in rev-vdW-DF2. Other residues, or fragments that don't reach bare C, can still shut the face, so that is no sign of stability either. Near or below the simulated amounts of O*, DFT's layers rebuild the face or react, so their saturation is unsure, and a real face may go on reacting."}, {"member": "ScBr3", "note": "None up to 923 K in rev-vdW-DF2, r²SCAN+rVV10, optB88-vdW and RPBE. In rev-vdW-DF2 ScBr3's dose is over 10,000 times its vapour pressure at 50 to 325 °C, so it would probably just condense there. The model doesn't let it, so any growth there may be false."}, {"member": "ScCl3", "note": "None up to 923 K in rev-vdW-DF2, r²SCAN+rVV10, optB88-vdW and RPBE. In rev-vdW-DF2 ScCl3's dose is over 10,000 times its vapour pressure at 50 to 350 °C, so it would probably just condense there. The model doesn't let it, so any growth there may be false. Near or below the simulated amounts of Cl*, DFT's layers rebuild the face or react, so their saturation is unsure, and a real face may go on reacting."}, {"member": "ScCp2Cl", "note": "No temperature can be given in rev-vdW-DF2, r²SCAN+rVV10, optB88-vdW and RPBE. The precursor's carbon has no sink in the model's main runs, so any that stays shuts the face, and limits the growth by assumption. A lack of deposition by the precursor alone, or a window's upper end, is therefore no sign that it's stable. In the other limit, if its carbon can also become graphite with no barrier, which may be too easy, the precursor alone first goes on depositing at 350 °C in rev-vdW-DF2. Only bare C atoms and chains become graphite, so any other fragments can jam the face, and delay that by over 100 K. Near or below the simulated amounts of C*, DFT's layers rebuild the face or react, so their saturation is unsure, and a real face may go on reacting."}, {"member": "ScCp3", "note": "No temperature can be given in rev-vdW-DF2, r²SCAN+rVV10, optB88-vdW and RPBE. As the precursor lands, a ligand already lets go of much of its hold on the metal, so its binding includes that, and its first barriers aren't those of the whole molecule. Whether a search finds such a form is partly chance, and can make similar precursors' binding differ by over 2 eV. The precursor's carbon has no sink in the model's main runs, so any that stays shuts the face, and limits the growth by assumption. A lack of deposition by the precursor alone, or a window's upper end, is therefore no sign that it's stable. In the other limit, if its carbon can also become graphite with no barrier, which may be too easy, the precursor alone first goes on depositing at 350 °C in rev-vdW-DF2. Only bare C atoms and chains become graphite, so any other fragments can jam the face, and delay that by over 100 K."}, {"member": "ScI3", "note": "None up to 923 K in rev-vdW-DF2, r²SCAN+rVV10, optB88-vdW and RPBE. In rev-vdW-DF2 ScI3's dose is over 10,000 times its vapour pressure at 50 to 325 °C, so it would probably just condense there. The model doesn't let it, so any growth there may be false."}]}, {"quantity": "the lowest temperature at which one dose of the precursor by itself leaves a C atom a nm² in broken ligands, in K", "methods_and_checks": ["Our own mean-field simulations of thermal ALD on one face of the film, every 25 °C from 50 to 650 °C, with rate constants from plane-wave DFT: rev-vdW-DF2's structures and vibrations, and each functional's single points. Doses are 10 Pa of the precursor for 2 s and 100 Pa of each co-reactant for 10 s. optB88-vdW is close kin to rev-vdW-DF2, and RPBE has no dispersion, which can give a molecule a false barrier to landing. The model has only the film's own surface and buries free carbon only where a quantity says so, so it can miss the decomposition that ends a real window. It assumes that by-products never return, so that an uphill cycle can run, that a dose of Si or B limits itself, and that just one layer of a compound film can react in a cycle, and mixes freely. It also assumes that H and a co-reactant's own species don't crowd the precursor's, though in DFT's layers they do. Many windows rest on that, so a note gives rev-vdW-DF2's value with shared crowding where it differs. Each cycle has its own list of steps, whose choice can change a carbon-bearing precursor's growth hundreds of times, and decide whether there is any. A full layer can jam, since a step's products need their whole size in it, which can give a false lack of growth. Growth can be very sensitive to those sizes: making one residue 7% smaller cut one cycle's a hundredfold, and giving fragments that differ only in H their own sizes, in place of one, moved some onsets by over 200 K, in several functionals alike. Growth counts as the film's where it's near its composition, the precursor doesn't go on depositing with its residues, and no one foreign solid stays favoured, with over one atom a nm² of its foreign elements on the face, through all the doses (in unlimited growth, the precursor's) of the last cycle, or of most of the last ones where they swing. One usually is after some dose, so a real film may be impure. Growth doesn't count as self-limited where a longer dose of the precursor, or of a co-reactant with Al or Zn, was found to raise the deposit steeply, to several layers. All four functionals put every checked deposition from a halide, a carbonyl or RuO4 too far uphill, by about half of its enthalpy's mean size, so a lack of growth, or etching, may be false even where they agree. This model missed our pass mark against published processes (70% of each outcome right, and temperatures within 50 K, better than guessing their median and 75% in order). So did an earlier version, whose cases guided its changes. It ran at its own doses, on flat faces, and is fitted to no case, but wasn't built blind to any. Growth counted, self-limited or not, at any temperature that the paper tried, unless one foreign solid stayed favoured. The figures are rev-vdW-DF2's. Its new cases are too few for a pass. Of 6 processes that grew the metal, it grew it in 3, but all of those are just old cases with one more dose. In 6 that grew an oxide or a nitride, it grew no metal, but nothing else either. For 7 precursors, its temperatures of decomposition were a mean 219 K from the published ones (42% of the absolute temperature; +162 K with its sign), or 120 K (23%; +40 K) if their carbon can become graphite, against 85 K for guessing their median. Many of the published ones are only upper bounds, and one is disputed. On the old cases, which are no test of the changes, it grew the metal in 19 of the 24 that did (RPBE in 4, and rev-vdW-DF2 in 2 if every adsorbate crowds every other), and wrongly in 3 of the 11 that didn't. It was off by 78 K (16%; +58 K) in 18 lowest reported temperatures of growth, against 47 K for guessing, and by 267 K (50%; +255 K) in 8 of decomposition, or 126 K (24%; +37 K) with graphite, against 86 K. Temperatures outside 50 to 650 °C count as those ends, and without graphite 9 of the 15 precursors didn't decompose below 650 °C. Most of the processes that grew the metal burn the ligands of Ru, Rh or Ir, and none confirms the model's growth from a chloride, or of a silicide or an aluminide. The model also missed our pass mark on published processes for Co, Cu, Ni, Pt, W and four nitrides, with no silicide or aluminide among them. They were listed beforehand, but the model was then changed after runs on closely related cycles, and a few weren't calculated. In rev-vdW-DF2 it grew the metal in 13 of 15 that did (7 if every adsorbate crowds every other, and 4 in RPBE), though two of those were only a Cu precursor's own decomposition. The count stayed at 13 until more of nitrogen's steps were added, which made it 14, but that came after these results had been seen, so the gain is no test. It grew the metal in just 2 of 12 more that had been set aside as poorer tests. It grew a conducting nitride in 2 of 10 that did, and only from 450 °C. Of 28 that gave an oxide, another nitride or nothing, it wrongly grew the conductor in 11 (4 with that crowding), and nothing in 14. With O₂ or O₃ as the only co-reactant, all 12 processes of Co, Cu, Ni and W really gave oxides, but it gave the metal in 7. It was off by a mean 122 K (23% of the absolute temperature; +89 K with its sign) in 11 lowest reported temperatures of growth, most of all on the nitrides, against 79 K for guessing their median. In 11 temperatures of decomposition, many only bounds and none on Cu or Ni, it was off by 264 K (51%; +264 K), or 135 K (26%; +84 K) with graphite, against 66 K. Those figures count as 650 °C the 2 that didn't grow below that, and the 7 that didn't decompose (1 with graphite)."], "members": [{"member": "Sc(Me-amd)3", "note": "None up to 923 K in RPBE. Perhaps lower in rev-vdW-DF2, r²SCAN+rVV10 and optB88-vdW. As the precursor lands, a ligand already lets go of much of its hold on the metal, so its binding includes that, and its first barriers aren't those of the whole molecule. Whether a search finds such a form is partly chance, and can make similar precursors' binding differ by over 2 eV. The precursor's carbon has no sink in the model's main runs, so any that stays shuts the face, and limits the growth by assumption. A lack of deposition by the precursor alone, or a window's upper end, is therefore no sign that it's stable. In the other limit, if its carbon can also become graphite with no barrier, which may be too easy, the precursor alone first goes on depositing at 625 °C in rev-vdW-DF2. Only bare C atoms and chains become graphite, so any other fragments can jam the face, and delay that by over 100 K. Near or below the simulated amounts of N*, DFT's layers rebuild the face or react, so their saturation is unsure, and a real face may go on reacting.", "rev-vdW-DF2": 323.0, "r²SCAN+rVV10": 323.0, "optB88-vdW": 323.0}, {"member": "Sc(Me-amd)Cp2", "note": "None up to 923 K in RPBE. Perhaps lower in rev-vdW-DF2, r²SCAN+rVV10 and optB88-vdW. The precursor's carbon has no sink in the model's main runs, so any that stays shuts the face, and limits the growth by assumption. A lack of deposition by the precursor alone, or a window's upper end, is therefore no sign that it's stable. In the other limit, if its carbon can also become graphite with no barrier, which may be too easy, the precursor alone first goes on depositing at 575 °C in rev-vdW-DF2. Only bare C atoms and chains become graphite, so any other fragments can jam the face, and delay that by over 100 K. Near or below the simulated amounts of N*, DFT's layers rebuild the face or react, so their saturation is unsure, and a real face may go on reacting.", "rev-vdW-DF2": 323.0, "r²SCAN+rVV10": 323.0, "optB88-vdW": 323.0}, {"member": "Sc(MeCp)3", "note": "None up to 923 K in RPBE. Any metal from the precursor by itself grows at this compound face's rates, though it would soon cover the face, so such growth may be false. As the precursor lands, a ligand already lets go of much of its hold on the metal, so its binding includes that, and its first barriers aren't those of the whole molecule. Whether a search finds such a form is partly chance, and can make similar precursors' binding differ by over 2 eV. The precursor's carbon has no sink in the model's main runs, so any that stays shuts the face, and limits the growth by assumption. A lack of deposition by the precursor alone, or a window's upper end, is therefore no sign that it's stable. In the other limit, if its carbon can also become graphite with no barrier, which may be too easy, the precursor alone first goes on depositing at 375 °C in rev-vdW-DF2. Only bare C atoms and chains become graphite, so any other fragments can jam the face, and delay that by over 100 K.", "rev-vdW-DF2": 373.0, "r²SCAN+rVV10": 373.0, "optB88-vdW": 373.0}, {"member": "Sc(N(CH3)2)3", "note": "None up to 923 K in RPBE. Perhaps lower in rev-vdW-DF2, r²SCAN+rVV10 and optB88-vdW. Any metal from the precursor by itself grows at this compound face's rates, though it would soon cover the face, so such growth may be false. The precursor's carbon has no sink in the model's main runs, so any that stays shuts the face, and limits the growth by assumption. A lack of deposition by the precursor alone, or a window's upper end, is therefore no sign that it's stable. In the other limit, if its carbon can also become graphite with no barrier, which may be too easy, the precursor alone first goes on depositing at 550 °C in rev-vdW-DF2. Only bare C atoms and chains become graphite, so any other fragments can jam the face, and delay that by over 100 K. Near or below the simulated amounts of N*, DFT's layers rebuild the face or react, so their saturation is unsure, and a real face may go on reacting.", "rev-vdW-DF2": 323.0, "r²SCAN+rVV10": 323.0, "optB88-vdW": 323.0}, {"member": "Sc(acac)3", "note": "None up to 923 K in RPBE. Perhaps lower in rev-vdW-DF2, r²SCAN+rVV10 and optB88-vdW. The precursor's carbon has no sink in the model's main runs, so any that stays shuts the face, and limits the growth by assumption. A lack of deposition by the precursor alone, or a window's upper end, is therefore no sign that it's stable. In the other limit, if its carbon can also become graphite with no barrier, which may be too easy, the precursor alone still stops up to 650 °C in rev-vdW-DF2. Other residues, or fragments that don't reach bare C, can still shut the face, so that is no sign of stability either. Near or below the simulated amounts of O*, DFT's layers rebuild the face or react, so their saturation is unsure, and a real face may go on reacting.", "rev-vdW-DF2": 323.0, "r²SCAN+rVV10": 323.0, "optB88-vdW": 323.0}, {"member": "ScCp2Cl", "note": "None up to 923 K in RPBE. Perhaps lower in rev-vdW-DF2 and r²SCAN+rVV10. The precursor's carbon has no sink in the model's main runs, so any that stays shuts the face, and limits the growth by assumption. A lack of deposition by the precursor alone, or a window's upper end, is therefore no sign that it's stable. In the other limit, if its carbon can also become graphite with no barrier, which may be too easy, the precursor alone first goes on depositing at 350 °C in rev-vdW-DF2. Only bare C atoms and chains become graphite, so any other fragments can jam the face, and delay that by over 100 K. Near or below the simulated amounts of C*, DFT's layers rebuild the face or react, so their saturation is unsure, and a real face may go on reacting.", "rev-vdW-DF2": 323.0, "r²SCAN+rVV10": 323.0, "optB88-vdW": 348.0}, {"member": "ScCp3", "note": "None up to 923 K in RPBE. Perhaps lower in rev-vdW-DF2, r²SCAN+rVV10 and optB88-vdW. As the precursor lands, a ligand already lets go of much of its hold on the metal, so its binding includes that, and its first barriers aren't those of the whole molecule. Whether a search finds such a form is partly chance, and can make similar precursors' binding differ by over 2 eV. The precursor's carbon has no sink in the model's main runs, so any that stays shuts the face, and limits the growth by assumption. A lack of deposition by the precursor alone, or a window's upper end, is therefore no sign that it's stable. In the other limit, if its carbon can also become graphite with no barrier, which may be too easy, the precursor alone first goes on depositing at 350 °C in rev-vdW-DF2. Only bare C atoms and chains become graphite, so any other fragments can jam the face, and delay that by over 100 K.", "rev-vdW-DF2": 323.0, "r²SCAN+rVV10": 323.0, "optB88-vdW": 323.0}], "agreement": {"margin": 25.0, "all methods": {"on_each_member's_sign": {"agree": 7, "disagree": 0}, "on_each_pair's_order": {"agree": 5, "disagree": 0, "too_close_to_tell": 16}}, "r²SCAN+rVV10 against rev-vdW-DF2": {"on_each_member's_sign": {"agree": 7, "disagree": 0}, "on_each_pair's_order": {"agree": 6, "disagree": 0, "too_close_to_tell": 15}, "mean_difference": 0.0, "mean_absolute_difference_as_percent_of_the_mean_size": 0.0, "mean_absolute_difference_in_changes_between_members_as_percent_of_their_mean_size": null}, "optB88-vdW against rev-vdW-DF2": {"on_each_member's_sign": {"agree": 7, "disagree": 0}, "on_each_pair's_order": {"agree": 5, "disagree": 0, "too_close_to_tell": 16}, "mean_difference": 3.57, "mean_absolute_difference_as_percent_of_the_mean_size": 1.1, "mean_absolute_difference_in_changes_between_members_as_percent_of_their_mean_size": null}}}, {"quantity": "the lowest temperature at which the precursor by itself goes on depositing if its carbon can also become graphite with no barrier, in K", "methods_and_checks": ["Our own mean-field simulations of thermal ALD on one face of the film, every 25 °C from 50 to 650 °C, with rate constants from plane-wave DFT: rev-vdW-DF2's structures and vibrations, and each functional's single points. Doses are 10 Pa of the precursor for 2 s and 100 Pa of each co-reactant for 10 s. optB88-vdW is close kin to rev-vdW-DF2, and RPBE has no dispersion, which can give a molecule a false barrier to landing. The model has only the film's own surface and buries free carbon only where a quantity says so, so it can miss the decomposition that ends a real window. It assumes that by-products never return, so that an uphill cycle can run, that a dose of Si or B limits itself, and that just one layer of a compound film can react in a cycle, and mixes freely. It also assumes that H and a co-reactant's own species don't crowd the precursor's, though in DFT's layers they do. Many windows rest on that, so a note gives rev-vdW-DF2's value with shared crowding where it differs. Each cycle has its own list of steps, whose choice can change a carbon-bearing precursor's growth hundreds of times, and decide whether there is any. A full layer can jam, since a step's products need their whole size in it, which can give a false lack of growth. Growth can be very sensitive to those sizes: making one residue 7% smaller cut one cycle's a hundredfold, and giving fragments that differ only in H their own sizes, in place of one, moved some onsets by over 200 K, in several functionals alike. Growth counts as the film's where it's near its composition, the precursor doesn't go on depositing with its residues, and no one foreign solid stays favoured, with over one atom a nm² of its foreign elements on the face, through all the doses (in unlimited growth, the precursor's) of the last cycle, or of most of the last ones where they swing. One usually is after some dose, so a real film may be impure. Growth doesn't count as self-limited where a longer dose of the precursor, or of a co-reactant with Al or Zn, was found to raise the deposit steeply, to several layers. All four functionals put every checked deposition from a halide, a carbonyl or RuO4 too far uphill, by about half of its enthalpy's mean size, so a lack of growth, or etching, may be false even where they agree. This model missed our pass mark against published processes (70% of each outcome right, and temperatures within 50 K, better than guessing their median and 75% in order). So did an earlier version, whose cases guided its changes. It ran at its own doses, on flat faces, and is fitted to no case, but wasn't built blind to any. Growth counted, self-limited or not, at any temperature that the paper tried, unless one foreign solid stayed favoured. The figures are rev-vdW-DF2's. Its new cases are too few for a pass. Of 6 processes that grew the metal, it grew it in 3, but all of those are just old cases with one more dose. In 6 that grew an oxide or a nitride, it grew no metal, but nothing else either. For 7 precursors, its temperatures of decomposition were a mean 219 K from the published ones (42% of the absolute temperature; +162 K with its sign), or 120 K (23%; +40 K) if their carbon can become graphite, against 85 K for guessing their median. Many of the published ones are only upper bounds, and one is disputed. On the old cases, which are no test of the changes, it grew the metal in 19 of the 24 that did (RPBE in 4, and rev-vdW-DF2 in 2 if every adsorbate crowds every other), and wrongly in 3 of the 11 that didn't. It was off by 78 K (16%; +58 K) in 18 lowest reported temperatures of growth, against 47 K for guessing, and by 267 K (50%; +255 K) in 8 of decomposition, or 126 K (24%; +37 K) with graphite, against 86 K. Temperatures outside 50 to 650 °C count as those ends, and without graphite 9 of the 15 precursors didn't decompose below 650 °C. Most of the processes that grew the metal burn the ligands of Ru, Rh or Ir, and none confirms the model's growth from a chloride, or of a silicide or an aluminide. The model also missed our pass mark on published processes for Co, Cu, Ni, Pt, W and four nitrides, with no silicide or aluminide among them. They were listed beforehand, but the model was then changed after runs on closely related cycles, and a few weren't calculated. In rev-vdW-DF2 it grew the metal in 13 of 15 that did (7 if every adsorbate crowds every other, and 4 in RPBE), though two of those were only a Cu precursor's own decomposition. The count stayed at 13 until more of nitrogen's steps were added, which made it 14, but that came after these results had been seen, so the gain is no test. It grew the metal in just 2 of 12 more that had been set aside as poorer tests. It grew a conducting nitride in 2 of 10 that did, and only from 450 °C. Of 28 that gave an oxide, another nitride or nothing, it wrongly grew the conductor in 11 (4 with that crowding), and nothing in 14. With O₂ or O₃ as the only co-reactant, all 12 processes of Co, Cu, Ni and W really gave oxides, but it gave the metal in 7. It was off by a mean 122 K (23% of the absolute temperature; +89 K with its sign) in 11 lowest reported temperatures of growth, most of all on the nitrides, against 79 K for guessing their median. In 11 temperatures of decomposition, many only bounds and none on Cu or Ni, it was off by 264 K (51%; +264 K), or 135 K (26%; +84 K) with graphite, against 66 K. Those figures count as 650 °C the 2 that didn't grow below that, and the 7 that didn't decompose (1 with graphite)."], "members": [{"member": "Sc(Me-amd)3", "note": "No temperature can be given in r²SCAN+rVV10, optB88-vdW and RPBE. With shared crowding, 923 K. As the precursor lands, a ligand already lets go of much of its hold on the metal, so its binding includes that, and its first barriers aren't those of the whole molecule. Whether a search finds such a form is partly chance, and can make similar precursors' binding differ by over 2 eV. The precursor's carbon has no sink in the model's main runs, so any that stays shuts the face, and limits the growth by assumption. A lack of deposition by the precursor alone, or a window's upper end, is therefore no sign that it's stable. In the other limit, if its carbon can also become graphite with no barrier, which may be too easy, the precursor alone first goes on depositing at 625 °C in rev-vdW-DF2. Only bare C atoms and chains become graphite, so any other fragments can jam the face, and delay that by over 100 K. Near or below the simulated amounts of N*, DFT's layers rebuild the face or react, so their saturation is unsure, and a real face may go on reacting.", "rev-vdW-DF2": 898.0}, {"member": "Sc(Me-amd)Cp2", "note": "No temperature can be given in r²SCAN+rVV10 and RPBE. The precursor's carbon has no sink in the model's main runs, so any that stays shuts the face, and limits the growth by assumption. A lack of deposition by the precursor alone, or a window's upper end, is therefore no sign that it's stable. In the other limit, if its carbon can also become graphite with no barrier, which may be too easy, the precursor alone first goes on depositing at 575 °C in rev-vdW-DF2. Only bare C atoms and chains become graphite, so any other fragments can jam the face, and delay that by over 100 K. Near or below the simulated amounts of N*, DFT's layers rebuild the face or react, so their saturation is unsure, and a real face may go on reacting.", "rev-vdW-DF2": 848.0, "optB88-vdW": 923.0}, {"member": "Sc(MeCp)3", "note": "No temperature can be given in RPBE. Any metal from the precursor by itself grows at this compound face's rates, though it would soon cover the face, so such growth may be false. As the precursor lands, a ligand already lets go of much of its hold on the metal, so its binding includes that, and its first barriers aren't those of the whole molecule. Whether a search finds such a form is partly chance, and can make similar precursors' binding differ by over 2 eV. The precursor's carbon has no sink in the model's main runs, so any that stays shuts the face, and limits the growth by assumption. A lack of deposition by the precursor alone, or a window's upper end, is therefore no sign that it's stable. In the other limit, if its carbon can also become graphite with no barrier, which may be too easy, the precursor alone first goes on depositing at 375 °C in rev-vdW-DF2. Only bare C atoms and chains become graphite, so any other fragments can jam the face, and delay that by over 100 K.", "rev-vdW-DF2": 648.0, "r²SCAN+rVV10": 773.0, "optB88-vdW": 648.0}, {"member": "Sc(N(CH3)2)3", "note": "With shared crowding, 773 K. Any metal from the precursor by itself grows at this compound face's rates, though it would soon cover the face, so such growth may be false. The precursor's carbon has no sink in the model's main runs, so any that stays shuts the face, and limits the growth by assumption. A lack of deposition by the precursor alone, or a window's upper end, is therefore no sign that it's stable. In the other limit, if its carbon can also become graphite with no barrier, which may be too easy, the precursor alone first goes on depositing at 550 °C in rev-vdW-DF2. Only bare C atoms and chains become graphite, so any other fragments can jam the face, and delay that by over 100 K. Near or below the simulated amounts of N*, DFT's layers rebuild the face or react, so their saturation is unsure, and a real face may go on reacting.", "rev-vdW-DF2": 823.0, "r²SCAN+rVV10": 923.0, "optB88-vdW": 873.0, "RPBE": 448.0}, {"member": "Sc(acac)3", "note": "No temperature can be given in rev-vdW-DF2, r²SCAN+rVV10, optB88-vdW and RPBE. The precursor's carbon has no sink in the model's main runs, so any that stays shuts the face, and limits the growth by assumption. A lack of deposition by the precursor alone, or a window's upper end, is therefore no sign that it's stable. In the other limit, if its carbon can also become graphite with no barrier, which may be too easy, the precursor alone still stops up to 650 °C in rev-vdW-DF2. Other residues, or fragments that don't reach bare C, can still shut the face, so that is no sign of stability either. Near or below the simulated amounts of O*, DFT's layers rebuild the face or react, so their saturation is unsure, and a real face may go on reacting."}, {"member": "ScCp2Cl", "note": "No temperature can be given in RPBE. With shared crowding, 648 K. The precursor's carbon has no sink in the model's main runs, so any that stays shuts the face, and limits the growth by assumption. A lack of deposition by the precursor alone, or a window's upper end, is therefore no sign that it's stable. In the other limit, if its carbon can also become graphite with no barrier, which may be too easy, the precursor alone first goes on depositing at 350 °C in rev-vdW-DF2. Only bare C atoms and chains become graphite, so any other fragments can jam the face, and delay that by over 100 K. Near or below the simulated amounts of C*, DFT's layers rebuild the face or react, so their saturation is unsure, and a real face may go on reacting.", "rev-vdW-DF2": 623.0, "r²SCAN+rVV10": 698.0, "optB88-vdW": 623.0}, {"member": "ScCp3", "note": "No temperature can be given in RPBE. With shared crowding, 648 K. As the precursor lands, a ligand already lets go of much of its hold on the metal, so its binding includes that, and its first barriers aren't those of the whole molecule. Whether a search finds such a form is partly chance, and can make similar precursors' binding differ by over 2 eV. The precursor's carbon has no sink in the model's main runs, so any that stays shuts the face, and limits the growth by assumption. A lack of deposition by the precursor alone, or a window's upper end, is therefore no sign that it's stable. In the other limit, if its carbon can also become graphite with no barrier, which may be too easy, the precursor alone first goes on depositing at 350 °C in rev-vdW-DF2. Only bare C atoms and chains become graphite, so any other fragments can jam the face, and delay that by over 100 K.", "rev-vdW-DF2": 623.0, "r²SCAN+rVV10": 698.0, "optB88-vdW": 598.0}], "agreement": {"margin": 25.0, "all methods but RPBE": {"on_each_member's_sign": {"agree": 5, "disagree": 0}, "on_each_pair's_order": {"agree": 6, "disagree": 0, "too_close_to_tell": 4}}, "all methods": {"on_each_member's_sign": {"agree": 5, "disagree": 0}, "on_each_pair's_order": {"agree": 6, "disagree": 0, "too_close_to_tell": 4}}, "optB88-vdW against rev-vdW-DF2": {"on_each_member's_sign": {"agree": 5, "disagree": 0}, "on_each_pair's_order": {"agree": 6, "disagree": 0, "too_close_to_tell": 4}, "mean_difference": 20.0, "mean_absolute_difference_as_percent_of_the_mean_size": 4.2, "mean_absolute_difference_in_changes_between_members_as_percent_of_their_mean_size": 38.5}, "r²SCAN+rVV10 against rev-vdW-DF2": {"on_each_member's_sign": {"agree": 4, "disagree": 0}, "on_each_pair's_order": {"agree": 3, "disagree": 0, "too_close_to_tell": 3}, "mean_difference": 93.8, "mean_absolute_difference_as_percent_of_the_mean_size": 13.8, "mean_absolute_difference_in_changes_between_members_as_percent_of_their_mean_size": 28.0}}}, {"quantity": "the width of the film's window of self-limited growth up to 400 °C, in K (25 for each temperature in it)", "methods_and_checks": ["Our own mean-field simulations of thermal ALD on one face of the film, every 25 °C from 50 to 650 °C, with rate constants from plane-wave DFT: rev-vdW-DF2's structures and vibrations, and each functional's single points. Doses are 10 Pa of the precursor for 2 s and 100 Pa of each co-reactant for 10 s. optB88-vdW is close kin to rev-vdW-DF2, and RPBE has no dispersion, which can give a molecule a false barrier to landing. The model has only the film's own surface and buries free carbon only where a quantity says so, so it can miss the decomposition that ends a real window. It assumes that by-products never return, so that an uphill cycle can run, that a dose of Si or B limits itself, and that just one layer of a compound film can react in a cycle, and mixes freely. It also assumes that H and a co-reactant's own species don't crowd the precursor's, though in DFT's layers they do. Many windows rest on that, so a note gives rev-vdW-DF2's value with shared crowding where it differs. Each cycle has its own list of steps, whose choice can change a carbon-bearing precursor's growth hundreds of times, and decide whether there is any. A full layer can jam, since a step's products need their whole size in it, which can give a false lack of growth. Growth can be very sensitive to those sizes: making one residue 7% smaller cut one cycle's a hundredfold, and giving fragments that differ only in H their own sizes, in place of one, moved some onsets by over 200 K, in several functionals alike. Growth counts as the film's where it's near its composition, the precursor doesn't go on depositing with its residues, and no one foreign solid stays favoured, with over one atom a nm² of its foreign elements on the face, through all the doses (in unlimited growth, the precursor's) of the last cycle, or of most of the last ones where they swing. One usually is after some dose, so a real film may be impure. Growth doesn't count as self-limited where a longer dose of the precursor, or of a co-reactant with Al or Zn, was found to raise the deposit steeply, to several layers. All four functionals put every checked deposition from a halide, a carbonyl or RuO4 too far uphill, by about half of its enthalpy's mean size, so a lack of growth, or etching, may be false even where they agree. This model missed our pass mark against published processes (70% of each outcome right, and temperatures within 50 K, better than guessing their median and 75% in order). So did an earlier version, whose cases guided its changes. It ran at its own doses, on flat faces, and is fitted to no case, but wasn't built blind to any. Growth counted, self-limited or not, at any temperature that the paper tried, unless one foreign solid stayed favoured. The figures are rev-vdW-DF2's. Its new cases are too few for a pass. Of 6 processes that grew the metal, it grew it in 3, but all of those are just old cases with one more dose. In 6 that grew an oxide or a nitride, it grew no metal, but nothing else either. For 7 precursors, its temperatures of decomposition were a mean 219 K from the published ones (42% of the absolute temperature; +162 K with its sign), or 120 K (23%; +40 K) if their carbon can become graphite, against 85 K for guessing their median. Many of the published ones are only upper bounds, and one is disputed. On the old cases, which are no test of the changes, it grew the metal in 19 of the 24 that did (RPBE in 4, and rev-vdW-DF2 in 2 if every adsorbate crowds every other), and wrongly in 3 of the 11 that didn't. It was off by 78 K (16%; +58 K) in 18 lowest reported temperatures of growth, against 47 K for guessing, and by 267 K (50%; +255 K) in 8 of decomposition, or 126 K (24%; +37 K) with graphite, against 86 K. Temperatures outside 50 to 650 °C count as those ends, and without graphite 9 of the 15 precursors didn't decompose below 650 °C. Most of the processes that grew the metal burn the ligands of Ru, Rh or Ir, and none confirms the model's growth from a chloride, or of a silicide or an aluminide. The model also missed our pass mark on published processes for Co, Cu, Ni, Pt, W and four nitrides, with no silicide or aluminide among them. They were listed beforehand, but the model was then changed after runs on closely related cycles, and a few weren't calculated. In rev-vdW-DF2 it grew the metal in 13 of 15 that did (7 if every adsorbate crowds every other, and 4 in RPBE), though two of those were only a Cu precursor's own decomposition. The count stayed at 13 until more of nitrogen's steps were added, which made it 14, but that came after these results had been seen, so the gain is no test. It grew the metal in just 2 of 12 more that had been set aside as poorer tests. It grew a conducting nitride in 2 of 10 that did, and only from 450 °C. Of 28 that gave an oxide, another nitride or nothing, it wrongly grew the conductor in 11 (4 with that crowding), and nothing in 14. With O₂ or O₃ as the only co-reactant, all 12 processes of Co, Cu, Ni and W really gave oxides, but it gave the metal in 7. It was off by a mean 122 K (23% of the absolute temperature; +89 K with its sign) in 11 lowest reported temperatures of growth, most of all on the nitrides, against 79 K for guessing their median. In 11 temperatures of decomposition, many only bounds and none on Cu or Ni, it was off by 264 K (51%; +264 K), or 135 K (26%; +84 K) with graphite, against 66 K. Those figures count as 650 °C the 2 that didn't grow below that, and the 7 that didn't decompose (1 with graphite)."], "members": [{"member": "Sc(Me-amd)3", "note": "As the precursor lands, a ligand already lets go of much of its hold on the metal, so its binding includes that, and its first barriers aren't those of the whole molecule. Whether a search finds such a form is partly chance, and can make similar precursors' binding differ by over 2 eV. The precursor's carbon has no sink in the model's main runs, so any that stays shuts the face, and limits the growth by assumption. A lack of deposition by the precursor alone, or a window's upper end, is therefore no sign that it's stable. In the other limit, if its carbon can also become graphite with no barrier, which may be too easy, the precursor alone first goes on depositing at 625 °C in rev-vdW-DF2. Only bare C atoms and chains become graphite, so any other fragments can jam the face, and delay that by over 100 K. ScCl3 leaves as fast as its vapour pressure in the model allows at 275 to 325 °C in rev-vdW-DF2; 325 to 375 °C in optB88-vdW. That rate is an upper bound, and the pressure can be several powers of ten off, so any etching, onset or end of growth there is unsure. In rev-vdW-DF2 at 325 to 400 °C a dose converts or removes nearly all of the main solid in the one layer within reach, so with a deeper reach it might go on. Near or below the simulated amounts of Cl* and N*, DFT's layers rebuild the face or react, so their saturation is unsure, and a real face may go on reacting.", "rev-vdW-DF2": 0.0, "r²SCAN+rVV10": 0.0, "optB88-vdW": 0.0, "RPBE": 0.0}, {"member": "Sc(Me-amd)Cp2", "note": "The precursor's carbon has no sink in the model's main runs, so any that stays shuts the face, and limits the growth by assumption. A lack of deposition by the precursor alone, or a window's upper end, is therefore no sign that it's stable. In the other limit, if its carbon can also become graphite with no barrier, which may be too easy, the precursor alone first goes on depositing at 575 °C in rev-vdW-DF2. Only bare C atoms and chains become graphite, so any other fragments can jam the face, and delay that by over 100 K. ScCl3 leaves as fast as its vapour pressure in the model allows at 275 to 325 °C in rev-vdW-DF2; 325 to 375 °C in optB88-vdW. That rate is an upper bound, and the pressure can be several powers of ten off, so any etching, onset or end of growth there is unsure. In rev-vdW-DF2 at 325 to 400 °C a dose converts or removes nearly all of the main solid in the one layer within reach, so with a deeper reach it might go on. Near or below the simulated amounts of Cl* and N*, DFT's layers rebuild the face or react, so their saturation is unsure, and a real face may go on reacting.", "rev-vdW-DF2": 0.0, "r²SCAN+rVV10": 0.0, "optB88-vdW": 0.0, "RPBE": 0.0}, {"member": "Sc(MeCp)3", "note": "Any metal from the precursor by itself grows at this compound face's rates, though it would soon cover the face, so such growth may be false. As the precursor lands, a ligand already lets go of much of its hold on the metal, so its binding includes that, and its first barriers aren't those of the whole molecule. Whether a search finds such a form is partly chance, and can make similar precursors' binding differ by over 2 eV. The precursor's carbon has no sink in the model's main runs, so any that stays shuts the face, and limits the growth by assumption. A lack of deposition by the precursor alone, or a window's upper end, is therefore no sign that it's stable. In the other limit, if its carbon can also become graphite with no barrier, which may be too easy, the precursor alone first goes on depositing at 375 °C in rev-vdW-DF2. Only bare C atoms and chains become graphite, so any other fragments can jam the face, and delay that by over 100 K. ScCl3 leaves as fast as its vapour pressure in the model allows at 275 to 325 °C in rev-vdW-DF2; 325 to 375 °C in optB88-vdW. That rate is an upper bound, and the pressure can be several powers of ten off, so any etching, onset or end of growth there is unsure. In rev-vdW-DF2 at 325 to 400 °C a dose converts or removes nearly all of the main solid in the one layer within reach, so with a deeper reach it might go on. Near or below the simulated amounts of Cl*, DFT's layers rebuild the face or react, so their saturation is unsure, and a real face may go on reacting.", "rev-vdW-DF2": 0.0, "r²SCAN+rVV10": 0.0, "optB88-vdW": 0.0, "RPBE": 0.0}, {"member": "Sc(N(CH3)2)3", "note": "Any metal from the precursor by itself grows at this compound face's rates, though it would soon cover the face, so such growth may be false. The precursor's carbon has no sink in the model's main runs, so any that stays shuts the face, and limits the growth by assumption. A lack of deposition by the precursor alone, or a window's upper end, is therefore no sign that it's stable. In the other limit, if its carbon can also become graphite with no barrier, which may be too easy, the precursor alone first goes on depositing at 550 °C in rev-vdW-DF2. Only bare C atoms and chains become graphite, so any other fragments can jam the face, and delay that by over 100 K. ScCl3 leaves as fast as its vapour pressure in the model allows at 275 to 325 °C in rev-vdW-DF2; 325 to 375 °C in optB88-vdW. That rate is an upper bound, and the pressure can be several powers of ten off, so any etching, onset or end of growth there is unsure. In rev-vdW-DF2 at 325 to 400 °C a dose converts or removes nearly all of the main solid in the one layer within reach, so with a deeper reach it might go on. Near or below the simulated amounts of Cl* and N*, DFT's layers rebuild the face or react, so their saturation is unsure, and a real face may go on reacting.", "rev-vdW-DF2": 0.0, "r²SCAN+rVV10": 0.0, "optB88-vdW": 0.0, "RPBE": 0.0}, {"member": "Sc(acac)3", "note": "The precursor's carbon has no sink in the model's main runs, so any that stays shuts the face, and limits the growth by assumption. A lack of deposition by the precursor alone, or a window's upper end, is therefore no sign that it's stable. In the other limit, if its carbon can also become graphite with no barrier, which may be too easy, the precursor alone still stops up to 650 °C in rev-vdW-DF2. Other residues, or fragments that don't reach bare C, can still shut the face, so that is no sign of stability either. ScCl3 leaves as fast as its vapour pressure in the model allows at 275 to 325 °C in rev-vdW-DF2; 325 to 375 °C in optB88-vdW. That rate is an upper bound, and the pressure can be several powers of ten off, so any etching, onset or end of growth there is unsure. In rev-vdW-DF2 at 325 to 400 °C a dose converts or removes nearly all of the main solid in the one layer within reach, so with a deeper reach it might go on. Near or below the simulated amounts of Cl* and O*, DFT's layers rebuild the face or react, so their saturation is unsure, and a real face may go on reacting.", "rev-vdW-DF2": 0.0, "r²SCAN+rVV10": 0.0, "optB88-vdW": 0.0, "RPBE": 0.0}, {"member": "ScBr3", "note": "ScCl3 leaves as fast as its vapour pressure in the model allows at 275 to 325 °C in rev-vdW-DF2; 325 to 375 °C in r²SCAN+rVV10; 325 to 375 °C in optB88-vdW. That rate is an upper bound, and the pressure can be several powers of ten off, so any etching, onset or end of growth there is unsure. In rev-vdW-DF2 ScBr3's dose is over 10,000 times its vapour pressure at 50 to 325 °C, so it would probably just condense there. The model doesn't let it, so any growth there may be false. In rev-vdW-DF2 at 325 to 400 °C a dose converts or removes nearly all of the main solid in the one layer within reach, so with a deeper reach it might go on. Near or below the simulated amounts of Cl*, DFT's layers rebuild the face or react, so their saturation is unsure, and a real face may go on reacting.", "rev-vdW-DF2": 0.0, "r²SCAN+rVV10": 0.0, "optB88-vdW": 0.0, "RPBE": 0.0}, {"member": "ScCl3", "note": "In rev-vdW-DF2 ScCl3's dose is over 10,000 times its vapour pressure at 50 to 350 °C, so it would probably just condense there. The model doesn't let it, so any growth there may be false. In rev-vdW-DF2 at 325 to 400 °C a dose converts or removes nearly all of the main solid in the one layer within reach, so with a deeper reach it might go on. Near or below the simulated amounts of Cl*, DFT's layers rebuild the face or react, so their saturation is unsure, and a real face may go on reacting.", "rev-vdW-DF2": 0.0, "r²SCAN+rVV10": 0.0, "optB88-vdW": 0.0, "RPBE": 0.0}, {"member": "ScCp2Cl", "note": "The precursor's carbon has no sink in the model's main runs, so any that stays shuts the face, and limits the growth by assumption. A lack of deposition by the precursor alone, or a window's upper end, is therefore no sign that it's stable. In the other limit, if its carbon can also become graphite with no barrier, which may be too easy, the precursor alone first goes on depositing at 350 °C in rev-vdW-DF2. Only bare C atoms and chains become graphite, so any other fragments can jam the face, and delay that by over 100 K. ScCl3 leaves as fast as its vapour pressure in the model allows at 275 to 300 °C in rev-vdW-DF2; 350 to 375 °C in r²SCAN+rVV10; 325 to 375 °C in optB88-vdW. That rate is an upper bound, and the pressure can be several powers of ten off, so any etching, onset or end of growth there is unsure. In rev-vdW-DF2 at 350 to 400 °C a dose converts or removes nearly all of the main solid in the one layer within reach, so with a deeper reach it might go on. Near or below the simulated amounts of C*, DFT's layers rebuild the face or react, so their saturation is unsure, and a real face may go on reacting.", "rev-vdW-DF2": 0.0, "r²SCAN+rVV10": 0.0, "optB88-vdW": 0.0, "RPBE": 0.0}, {"member": "ScCp3", "note": "As the precursor lands, a ligand already lets go of much of its hold on the metal, so its binding includes that, and its first barriers aren't those of the whole molecule. Whether a search finds such a form is partly chance, and can make similar precursors' binding differ by over 2 eV. The precursor's carbon has no sink in the model's main runs, so any that stays shuts the face, and limits the growth by assumption. A lack of deposition by the precursor alone, or a window's upper end, is therefore no sign that it's stable. In the other limit, if its carbon can also become graphite with no barrier, which may be too easy, the precursor alone first goes on depositing at 350 °C in rev-vdW-DF2. Only bare C atoms and chains become graphite, so any other fragments can jam the face, and delay that by over 100 K. ScCl3 leaves as fast as its vapour pressure in the model allows at 275 to 325 °C in rev-vdW-DF2; 325 to 375 °C in optB88-vdW. That rate is an upper bound, and the pressure can be several powers of ten off, so any etching, onset or end of growth there is unsure. In rev-vdW-DF2 at 325 to 400 °C a dose converts or removes nearly all of the main solid in the one layer within reach, so with a deeper reach it might go on. Near or below the simulated amounts of Cl*, DFT's layers rebuild the face or react, so their saturation is unsure, and a real face may go on reacting.", "rev-vdW-DF2": 0.0, "r²SCAN+rVV10": 0.0, "optB88-vdW": 0.0, "RPBE": 0.0}, {"member": "ScI3", "note": "ScCl3 leaves as fast as its vapour pressure in the model allows at 275 to 325 °C in rev-vdW-DF2; 325 to 375 °C in r²SCAN+rVV10; 325 to 375 °C in optB88-vdW. That rate is an upper bound, and the pressure can be several powers of ten off, so any etching, onset or end of growth there is unsure. In rev-vdW-DF2 ScI3's dose is over 10,000 times its vapour pressure at 50 to 325 °C, so it would probably just condense there. The model doesn't let it, so any growth there may be false. In rev-vdW-DF2 at 325 to 400 °C a dose converts or removes nearly all of the main solid in the one layer within reach, so with a deeper reach it might go on. Near or below the simulated amounts of Cl*, DFT's layers rebuild the face or react, so their saturation is unsure, and a real face may go on reacting.", "rev-vdW-DF2": 0.0, "r²SCAN+rVV10": 0.0, "optB88-vdW": 0.0, "RPBE": 0.0}], "agreement": {"margin": 25.0, "all methods but RPBE": {"on_each_member's_sign": {"agree": 0, "disagree": 0, "too_close_to_tell": 10}, "on_each_pair's_order": {"agree": 0, "disagree": 0, "too_close_to_tell": 45}}, "all methods": {"on_each_member's_sign": {"agree": 0, "disagree": 0, "too_close_to_tell": 10}, "on_each_pair's_order": {"agree": 0, "disagree": 0, "too_close_to_tell": 45}}, "r²SCAN+rVV10 against rev-vdW-DF2": {"on_each_member's_sign": {"agree": 0, "disagree": 0, "too_close_to_tell": 10}, "on_each_pair's_order": {"agree": 0, "disagree": 0, "too_close_to_tell": 45}, "mean_difference": 0.0, "mean_absolute_difference_as_percent_of_the_mean_size": null, "mean_absolute_difference_in_changes_between_members_as_percent_of_their_mean_size": null}, "optB88-vdW against rev-vdW-DF2": {"on_each_member's_sign": {"agree": 0, "disagree": 0, "too_close_to_tell": 10}, "on_each_pair's_order": {"agree": 0, "disagree": 0, "too_close_to_tell": 45}, "mean_difference": 0.0, "mean_absolute_difference_as_percent_of_the_mean_size": null, "mean_absolute_difference_in_changes_between_members_as_percent_of_their_mean_size": null}, "RPBE against rev-vdW-DF2": {"on_each_member's_sign": {"agree": 0, "disagree": 0, "too_close_to_tell": 10}, "on_each_pair's_order": {"agree": 0, "disagree": 0, "too_close_to_tell": 45}, "mean_difference": 0.0, "mean_absolute_difference_as_percent_of_the_mean_size": null, "mean_absolute_difference_in_changes_between_members_as_percent_of_their_mean_size": null}}}]}